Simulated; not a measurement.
{"formula": "Sc2Pt2Ge3", "space_group": "Cmcm", "property": "Bader charges", "method": {"name": "r²SCAN, with Bader's analysis of the density", "program": "our DFT code", "known_error": "In our tests on over 100 crystals, our DFT code's and VASP's mean charges of an element differed by 0.01 e in the median, and by about 0.3 e at most, in perchlorates, where our DFT code's match a calculation with all the electrons."}, "notes": ["Sites are numbered by element in the order of the structure's list, and are given only where an element's atoms differ by 0.05 e or more.", "A Bader charge is not an oxidation state: in a salt it's usually smaller, and in an alloy it also counts how the atoms share the space.", "Our own script averages the atoms' charges, and gives any maximum of the density on a bond between two like atoms of a non-metal or metalloid to those atoms.", "Electrons between the atoms, as in an electride, count as an atom's unless the density has a maximum there.", "The values leave out spin–orbit coupling."], "values": {"mean_charges_e": {"Sc": 1.58, "Pt": -1.01, "Ge": -0.38}, "charges_of_unlike_sites_e": {"Sc1": 1.55, "Sc2": 1.62, "Ge1": 0.36, "Ge2": -0.75}, "mean_basin_volumes_Å3": {"Sc": 11.8, "Pt": 21.1, "Ge": 19.2}}, "structure": {"cell": {"a": 4.038, "b": 17.59, "c": 6.949}, "sites": [["Sc", "4c", 0, 0.0521, 0.25], ["Sc", "4c", 0, 0.8463, 0.25], ["Pt", "8f", 0, 0.3071, 0.5444], ["Ge", "4c", 0, 0.2235, 0.25], ["Ge", "8f", 0, 0.4379, 0.0689]], "relaxed_in": "r²SCAN", "starting_structure": "a guess, made by putting other elements into a known structure and scaling its cell"}, "ground_state": {"method": "r²SCAN", "program": "our DFT code", "energy_above_hull_meV_per_atom": 159, "magnetic_order": "none"}, "run_times": {"this_property": ["Our DFT code, r²SCAN single point with Bader charges (14 atoms, 360 k-points): 36 s on 16 vCPUs (Intel Xeon)."]}}